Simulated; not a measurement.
{"property": "wetting of a surface by a metal: the energies of its first pseudomorphic layers", "metal": "Ru", "substrate": "monolayer MoS₂", "series": ["Whole layers on monolayer MoS₂, by the metal", "Whole layers of Ru, by the substrate"], "slab": "It's one free-standing layer. Its cell has 3 atoms.", "method": "Plane-wave PAW DFT, with a dipole correction, a 15×15 k-mesh and 0.15 eV of Gaussian smearing, from which the energies are extrapolated to none. r²SCAN+rVV10 (cutoff 450 eV) chose the structures. PBEsol (420 eV) and rev-vdW-DF2 (420 eV) relaxed those again wherever they give a value, with no wider search. Each of these has its own lattice constant. In the DFT code each final energy had a search for lower electronic states with collinear spins, which doesn't try every magnetic order. There is no spin–orbit, zero-point or thermal term, and no vibrations were calculated. The free atom is in each method's lowest state, which needn't be the real atom's.", "search": "Each layer has one atom in the face's smallest cell. It was relaxed from several symmetric places on each of the lowest stacks so far. Each method then relaxed the best again from a shifted start with no symmetry, while the other places may be saddles. Structures in which the metal tears the sheet weren't searched for, and can lie lower. The face's smallest cell allows nothing with a longer period, such as a slightly denser or looser layer, a dislocation, a ripple, or an alloy or antiferromagnetic order within a layer, any of which could lie lower. The clean face is unreconstructed too, which favours wetting where the real one reconstructs.", "definitions": "A layer's energy is the best stack's with it less the best without it, for each atom, over the unstrained bulk metal. If the first is negative, a whole layer is lower than large islands on this bare surface, so the metal wets it in equilibrium. If it's positive, this pseudomorphic layer alone doesn't wet.", "known_errors": "This method missed our own mark against measurements. In r²SCAN+rVV10 the first layer's sign gave the observed growth in 29 of 35 pairs, and wrongly said 'wets' in 1 and 'does not wet' in 5, while guessing that metals alone are wetted gets 29. Most of the latter misses are cobalt's. Real growth needn't be in equilibrium, and no nitride or carbide was among those pairs. On twelve of their own faces, metals' layers, which should be zero, were within 0.04 eV of it (about 1% of their cohesive energies). The smallest cell can hold a layer that isn't stable. ", "layers'_energies_over_the_bulk_metal_eV": {"layer 1": {"r²SCAN+rVV10": 2.45, "PBEsol": 2.46, "rev-vdW-DF2": 2.53}, "layer 2": {"r²SCAN+rVV10": 0.95, "PBEsol": 1.19, "rev-vdW-DF2": 0.99}, "layer 3": {"r²SCAN+rVV10": 0.87, "PBEsol": 0.75, "rev-vdW-DF2": 0.84}}, "agreement_on_the_sign": {"layer 1": "all 3 methods agree", "layer 2": "all 3 methods agree", "layer 3": "all 3 methods agree"}, "first_layer's_change_of_the_surface_energy_J_per_m2": {"r²SCAN+rVV10": 4.5, "PBEsol": 4.61, "rev-vdW-DF2": 4.66}, "first_layer's_binding_against_free_atoms_eV": {"r²SCAN+rVV10": 4.22, "PBEsol": 5.31, "rev-vdW-DF2": 4.63}, "free_atom's_unpaired_electrons": {"r²SCAN+rVV10": 4.0, "PBEsol": 4.0, "rev-vdW-DF2": 4.0}, "bulk_metal_cohesive_energy_eV": {"r²SCAN+rVV10": 6.67, "PBEsol": 7.77, "rev-vdW-DF2": 7.16}, "in_r²SCAN+rVV10": {"surface_cell_ang": [[3.172, 0.0], [1.586, 2.747]], "bulk_metal": "hcp, with a = 2.697 Å and c = 4.253 Å", "principal_strains_of_the_layers_percent": {"against its own hcp (0001)": [17.6, 17.6]}, "clean_slab": {"highest_filled_and_lowest_empty_level_on_the_mesh_from_the_vacuum_eV": [-6.16, -4.39]}, "with 1 layer": {"neighbours_beneath_from_the_first_layer_up": ["3 S at 2.28 Å, and straight above Mo at a depth of 2.94 Å"], "top_layer's_other_places_over_this_one_eV": {"1 S at 2.11 Å, and straight above S at a depth of 2.11 Å": 0.57, "3 S at 2.17 Å": 0.82}, "bader_charges_from_the_first_layer_up_e": [0.23], "Hirshfeld_moments_from_the_first_layer_up_muB": [1.25], "top_layer's_d_band_centre_within_-10_to_8_eV_of_the_Fermi_level_eV": -1.4, "work_function_eV": 4.87, "atoms_ang": ["S 1.586 0.916 2.009", "Mo 0.000 0.000 3.558", "S 1.586 0.916 5.146", "Ru 4.759 2.747 6.503"]}, "with 2 layers": {"neighbours_beneath_from_the_first_layer_up": ["1 S at 2.42 Å, and straight above S at a depth of 2.42 Å", "3 Ru at 2.44 Å"], "bader_charges_from_the_first_layer_up_e": [0.13, -0.01], "Hirshfeld_moments_from_the_first_layer_up_muB": [1.26, 1.67], "top_layer's_d_band_centre_within_-10_to_8_eV_of_the_Fermi_level_eV": -1.36, "work_function_eV": 4.54, "atoms_ang": ["S 1.586 0.916 1.974", "Mo 0.000 0.000 3.527", "S 1.586 0.916 5.105", "Ru 1.586 0.916 7.529", "Ru 3.172 1.832 9.136"]}, "with 3 layers": {"neighbours_beneath_from_the_first_layer_up": ["3 S at 2.22 Å, and straight above Mo at a depth of 2.86 Å", "3 Ru at 2.78 Å, and straight above S at a depth of 3.35 Å", "3 Ru at 2.46 Å, and straight above Ru at a depth of 3.73 Å"], "bader_charges_from_the_first_layer_up_e": [0.17, 0.07, -0.02], "Hirshfeld_moments_from_the_first_layer_up_muB": [0.05, 1.35, 1.79], "top_layer's_d_band_centre_within_-10_to_8_eV_of_the_Fermi_level_eV": -1.36, "work_function_eV": 4.25, "atoms_ang": ["S 1.586 0.916 2.022", "Mo 0.000 0.000 3.568", "S 1.586 0.916 5.178", "Ru 4.759 2.747 6.432", "Ru 6.345 3.663 8.529", "Ru 9.517 5.495 10.165"]}}, "run_times": ["r²SCAN+rVV10 scan of a sheet's lattice constant in the DFT code (3 atoms): 13 s on 8 vCPUs (AMD EPYC).", "r²SCAN+rVV10 relaxation of a clean slab (3 atoms): 16 s on 16 vCPUs (AMD EPYC).", "r²SCAN+rVV10 relaxation of whole layers, with the search for lower states, in the DFT code, 31 runs (4 to 6 atoms): 27 to 407 s each on 8 vCPUs (AMD EPYC, Intel Xeon).", "r²SCAN+rVV10 relaxation of whole layers from a shifted start, with no symmetry, in the DFT code, 3 runs (4 to 6 atoms): 42 to 179 s each on 8 vCPUs (AMD EPYC, Intel Xeon).", "PBEsol scan of a sheet's lattice constant in the DFT code (3 atoms): 12 s on 8 vCPUs (AMD EPYC).", "PBEsol relaxation of a clean slab (3 atoms): 4 s on 16 vCPUs (AMD EPYC).", "PBEsol relaxation of whole layers, with the search for lower states, in the DFT code, 3 runs (4 to 6 atoms): 26 to 95 s each on 8 vCPUs (AMD EPYC).", "PBEsol relaxation of whole layers from a shifted start, with no symmetry, in the DFT code, 3 runs (4 to 6 atoms): 14 to 66 s each on 8 vCPUs (AMD EPYC).", "rev-vdW-DF2 scan of a sheet's lattice constant in the DFT code (3 atoms): 16 s on 8 vCPUs (AMD EPYC).", "rev-vdW-DF2 relaxation of a clean slab (3 atoms): 4 s on 16 vCPUs (AMD EPYC).", "rev-vdW-DF2 relaxation of whole layers, with the search for lower states, in the DFT code, 3 runs (4 to 6 atoms): 24 to 159 s each on 8 vCPUs (AMD EPYC).", "rev-vdW-DF2 relaxation of whole layers from a shifted start, with no symmetry, in the DFT code, 3 runs (4 to 6 atoms): 14 to 50 s each on 8 vCPUs (AMD EPYC).", "r²SCAN+rVV10 single point of a clean slab, with the search for lower states, in the DFT code (3 atoms): 15 s on 16 vCPUs (AMD EPYC).", "r²SCAN+rVV10 states of a free atom in the DFT code (1 atoms): 40 s on 8 vCPUs (AMD EPYC).", "r²SCAN+rVV10 relaxation of a bulk metal in the DFT code (2 atoms): 12 s on 8 vCPUs (AMD EPYC).", "PBEsol single point of a clean slab, with the search for lower states, in the DFT code (3 atoms): 12 s on 16 vCPUs (AMD EPYC).", "PBEsol states of a free atom in the DFT code (1 atoms): 14 s on 8 vCPUs (AMD EPYC).", "PBEsol relaxation of a bulk metal in the DFT code (2 atoms): 8 s on 8 vCPUs (AMD EPYC).", "rev-vdW-DF2 single point of a clean slab, with the search for lower states, in the DFT code (3 atoms): 10 s on 16 vCPUs (AMD EPYC).", "rev-vdW-DF2 states of a free atom in the DFT code (1 atoms): 24 s on 8 vCPUs (AMD EPYC).", "rev-vdW-DF2 relaxation of a bulk metal in the DFT code (2 atoms): 9 s on 8 vCPUs (AMD EPYC)."]}